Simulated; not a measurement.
{"formula": "Sr7Ir4O15", "space_group": "P2_1", "property": "Bader charges", "method": {"name": "r²SCAN, with Bader's analysis of the density", "program": "our DFT code", "known_error": "In our tests on over 100 crystals, our DFT code's and VASP's mean charges of an element differed by 0.01 e in the median, and by about 0.3 e at most, in perchlorates, where our DFT code's match a calculation with all the electrons."}, "notes": ["Sites are numbered by element in the order of the structure's list, and are given only where an element's atoms differ by 0.05 e or more.", "A Bader charge is not an oxidation state: in a salt it's usually smaller, and in an alloy it also counts how the atoms share the space.", "Our own script averages the atoms' charges, and gives any maximum of the density on a bond between two like atoms of a non-metal or metalloid to those atoms.", "The values leave out spin–orbit coupling."], "caution": "The crystal's structure or ground state is in some doubt; see the notes after the results.", "structure": {"cell": {"a": 6.927, "b": 9.835, "c": 10.62, "beta": 91.98}, "sites": [["Sr", "2a", 0.0011, 0, 0.2476], ["Sr", "2a", 0.147, 0.649, 0.05], ["Sr", "2a", 0.1469, 0.8576, 0.5569], ["Sr", "2a", 0.3329, 0.9951, 0.9373], ["Sr", "2a", 0.3403, 0.5148, 0.4443], ["Sr", "2a", 0.4908, 0.816, 0.2811], ["Sr", "2a", 0.4935, 0.695, 0.7826], ["Ir", "2a", 0.0867, 0.3374, 0.1697], ["Ir", "2a", 0.089, 0.1662, 0.674], ["Ir", "2a", 0.2664, 0.181, 0.477], ["Ir", "2a", 0.2749, 0.3311, 0.9777], ["O", "2a", 0.0118, 0.8927, 0.0116], ["O", "2a", 0.0145, 0.6059, 0.5043], ["O", "2a", 0.0447, 0.0039, 0.7771], ["O", "2a", 0.1513, 0.7441, 0.7849], ["O", "2a", 0.1567, 0.7482, 0.2802], ["O", "2a", 0.1758, 0.343, 0.5911], ["O", "2a", 0.1984, 0.3113, 0.3404], ["O", "2a", 0.1923, 0.1627, 0.0909], ["O", "2a", 0.2321, 0.2114, 0.8336], ["O", "2a", 0.3462, 0.0286, 0.3678], ["O", "2a", 0.3417, 0.4402, 0.1381], ["O", "2a", 0.3465, 0.072, 0.6335], ["O", "2a", 0.347, 0.4849, 0.8697], ["O", "2a", 0.4539, 0.7649, 0.029], ["O", "2a", 0.4657, 0.7546, 0.5337]], "relaxed_in": "r²SCAN", "starting_structure": "a guess, made by putting other elements into another crystal's structure, and relaxing or resizing it with learned potentials"}, "values": {"mean_charges_e": {"Sr": 1.62, "Ir": 1.63, "O": -1.19}, "charges_of_unlike_sites_e": {"Sr1": 1.64, "Sr2": 1.62, "Sr3": 1.62, "Sr4": 1.63, "Sr5": 1.63, "Sr6": 1.59, "Sr7": 1.59, "Ir1": 1.66, "Ir2": 1.66, "Ir3": 1.59, "Ir4": 1.61, "O1": -1.18, "O2": -1.18, "O3": -1.1, "O4": -1.24, "O5": -1.25, "O6": -1.17, "O7": -1.11, "O8": -1.19, "O9": -1.1, "O10": -1.26, "O11": -1.15, "O12": -1.14, "O13": -1.25, "O14": -1.27, "O15": -1.27}, "mean_basin_volumes_Å3": {"Sr": 16.5, "Ir": 11.7, "O": 13.3}}, "ground_state": {"method": "r²SCAN", "program": "our DFT code", "energy_above_hull_meV_per_atom": 0, "magnetic_order": "none"}, "notes_on_the_results": {"notes": ["The remaining notes are on the crystal's structure and ground state.", "The ground state's band edges weren't searched for again with spin–orbit coupling, so its gap with that may be too wide.", "In r²SCAN, a gap as narrow as this crystal's is often half the real one, or less."]}, "run_times": {"this_property": ["Our DFT code, r²SCAN single point with Bader charges (52 atoms, 54 k-points): 68 s on 16 vCPUs (AMD EPYC)."]}}